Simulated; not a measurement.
{"formula": "Ti3Nb3Ge2", "space_group": "R32", "property": "plasma frequency and Fermi velocity", "method": {"name": "r²SCAN", "program": "The DFT code and BoltzTraP2 26.3.1", "known_error": "In our tests on 28 metals, its plasma frequencies missed the measured ones by 13% in the median and were mostly too high, most of all in the magnets Fe and FeSn, at 1.7 and 2.6 times the measured."}, "notes": ["BoltzTraP2 interpolated the bands from 462 irreducible k-points. The sums over the Fermi surface are at 300 K, without spin–orbit coupling. The plasma frequency is Drude's, unscreened. All electrons are taken to have one mean free path λ, which isn't calculated. Correlations that make electrons heavier are left out.", "These are the figures of the magnetic order that is given, and can change much with that order."], "caution": "The crystal's structure or ground state is in some doubt; see the notes after the results.", "structure": {"cell": {"a": 7.198, "c": 8.831}, "sites": [["Ti", "9d", 0.7452, 0, 0], ["Nb", "9e", 0.2478, 0, 0.5], ["Ge", "6c", 0, 0, 0.2493]], "relaxed_in": "r²SCAN", "starting_structure": "a guess, made by putting other elements into another crystal's structure, and relaxing or resizing it with learned potentials"}, "values": {"plasma_frequency_eV": 3.37, "rms_fermi_velocity_1e5_m_per_s": 2.48, "resistivity_times_mean_free_path_1e-16_ohm_m2": 11.6, "lowest_plasma_frequency_eV": 3.35, "highest_plasma_frequency_eV": 3.43, "resistivity_times_mean_free_path_along_best_axis_1e-16_ohm_m2": 11.1, "resistivity_times_mean_free_path_along_worst_axis_1e-16_ohm_m2": 11.9, "spin_polarisation_of_current_percent": 12}, "ground_state": {"method": "r²SCAN", "program": "dft", "energy_above_hull_meV_per_atom": 95, "magnetic_order": "ferromagnetic", "kind_of_order_is_decided_in_this_method": false}, "notes_on_the_results": {"notes": ["The plasma frequency is 3.35 eV in the ab plane and 3.43 along c, with a root mean square of 3.37.", "The resistivity times λ is 11.9 × 10⁻¹⁶ Ω m² in the ab plane and 11.1 along c, with a harmonic mean of 11.6.", "The mean plasma frequency is 2.53 eV for the majority spin and 2.24 eV for the minority spin, which add in squares. In these sums the two spins have 0.62 and 0.55 states per eV and atom, with root-mean-square velocities of 2.54 and 2.41 × 10⁵ m/s. With one relaxation time, the current's spin polarisation is 12%, in favour of the majority spin.", "The remaining notes are on the crystal's structure and ground state.", "The magnetic order is undecided, since the lowest states are too close to rank with confidence. DFT often gives a metal weak moments that the real one lacks, so this one's may not be real."]}, "run_times": {"this_property": ["r²SCAN single point with band energies, 5 runs (8 atoms, 864 k-points, spin-polarised): from 19 s (bands at 170 k-points) to 46 s (bands at 320 k-points) on 16 vCPUs, summing to 2.9 min.", "BoltzTraP2, band interpolation and Boltzmann transport, 3 runs (8 atoms): from 5 s (14 bands, 85 irreducible k-points) to 6 s (15 bands, 462 irreducible k-points) on 4 vCPUs (AMD EPYC), summing to 16 s.", "Together these used 47 vCPU-minutes."]}}